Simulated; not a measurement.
{"property": "nucleation of a metal on a surface: a small cluster, flat against heaped", "metal": "Ti", "atoms": 4, "substrate": "bare tetragonal W₂N(001), of the β-Mo₂N type", "series": ["Ti clusters on bare tetragonal W₂N(001), of the β-Mo₂N type, by the number of atoms", "Clusters of 4 atoms on bare tetragonal W₂N(001), of the β-Mo₂N type, by the metal", "Clusters of 4 Ti atoms, by the substrate"], "slab": "The slab was cut from the bulk crystal, with 4 atomic layers. The lowest 2 are held at the bulk's places. Its cell has 96 atoms. This ordered crystal is a model of the cubic phase, whose N atoms are disordered. So a structure in which the slab's atoms have moved far can count some of that gain as binding.", "method": "Plane-wave PAW DFT, with a dipole correction, a 3×3 k-mesh and 0.15 eV of Gaussian smearing, from which the energies are extrapolated to none. PBEsol (cutoff 510 eV) chose the structures. r²SCAN+rVV10 (510 eV) and RPBE (510 eV) relaxed those again wherever they give a value, with no wider search. All are on r²SCAN+rVV10's lattice. In the DFT code each final energy had a search for lower electronic states with collinear spins, which doesn't try every magnetic order. There is no spin–orbit, zero-point or thermal term, and no vibrations were calculated. The free atom is in each method's lowest state, which needn't be the real atom's.", "search": "The learned potentials PET-MAD-S v1.6.0 and PET-OMat-S v1.0.0 (with D3) and a third one relaxed 506 random, grown and altered starts, and any that split or came within 4.3 Å of its periodic image was dropped. PBEsol at 450 eV on a 2×2 k-mesh shifted off Γ began to relax 18 of their low structures, and went on with 8, of which 3 had the full settings. A potential also chose some of the relaxations' steps, but every structure here ends on DFT's own forces (at most 0.06 eV/Å, or 0.08 in the other relaxed methods).", "definitions": "A cluster is heaped if an atom sits on top of others, or stands over 1.2 Å above one and clearly further from the slab, so an upright one counts. Any other is called flat, and can be tilted, puckered or even three-dimensional. Either may be a saddle. One under which a bond of the slab has parted counts apart, as reacted. Reactions, alloying and defects weren't searched for. But for their difference, the energies are of the lower of flat and heaped, and a positive binding is a gain.", "known_errors": "This method missed our own marks against measurements. In r²SCAN+rVV10, dimers' binding on metals had a median error of 47% (0.09 eV; always guessing the measured median gives 34%), too strong in 6 of 14, with the right sign in 10 of 11 changes over 0.1 eV. Lone atoms' binding, nearly all on metals, had a median error of 26% (0.53 eV; always guessing the measured median gives 15%), too strong in 21 of 26, with the right sign in 48 of 62 changes over 0.1 eV. Whether the flat cluster of six is the lower gave the observed wetting in 50 of 59 pairs, and wrongly said 'wets' in 9 and 'does not wet' in 0, while guessing that metals alone are wetted gets 50. No nitride, silica or passivated face was among these. A search of twice the effort from another seed, on 25 random pairs of this sort, ended over 0.1 eV lower for 8 of 129 structures and as much higher for 1 (by at most 1.2 eV, or 11% of that one's binding against free atoms). It found 6 forms that the first hadn't, and missed 3. With a denser mesh (and a metal one layer thicker) or a wider sheet, the binding per atom of 12 clusters of four against free atoms moved by at most 0.09 eV (2%). Heaped less flat moved by at most 0.11 eV (10% of its mean size), but for one case whose new search missed the lowest heap, by 2.0 eV.", "doubts": ["Some of these results are doubtful; see the notes after them."], "energies_eV": {"heaped less flat, for the whole cluster (positive if flat is lower)": {"PBEsol": 3.19, "r²SCAN+rVV10": 2.99, "RPBE": 2.62}, "binding per atom, against lone adatoms": {"PBEsol": 0.5, "r²SCAN+rVV10": 0.43, "RPBE": 0.48}, "binding of the last atom, against a lone adatom": {"PBEsol": 1.17, "r²SCAN+rVV10": 1.14, "RPBE": 1.31}, "energy per atom over the bulk metal": {"PBEsol": -0.16, "r²SCAN+rVV10": -0.3, "RPBE": -0.03}, "binding per atom, against free atoms": {"PBEsol": 5.99, "r²SCAN+rVV10": 5.17, "RPBE": 4.84}, "binding against two clusters, of 2 and 2 atoms": {"PBEsol": 1.33, "r²SCAN+rVV10": 1.37, "RPBE": 1.48}}, "agreement_on_the_sign": {"heaped less flat, for the whole cluster (positive if flat is lower)": "all 3 methods agree", "binding per atom, against lone adatoms": "all 3 methods agree"}, "reacted_over_the_lowest_intact_in_PBEsol_eV": -0.82, "structures_in_PBEsol": {"surface_cell_ang": [[12.1, 0.0], [0.0, 12.1]], "flat": {"shape": "planar", "raised_atoms": 0, "distances_between_neighbours_ang": [2.73, 2.73, 2.73, 2.73, 3.11], "each_atom's_nearest_in_the_slab_ang": ["W 2.53, W 2.83, W 2.83", "W 2.53, W 2.83, W 2.83", "N 1.93", "N 1.93"], "heights_over_the_clean_slab's_highest_atom_but_H_ang": [1.63, 1.63, 1.54, 1.54], "largest_move_of_a_slab_atom_but_H_ang": 0.4, "bader_charge_e": 2.66, "atoms'_Hirshfeld_moments_muB": [0.0, 0.0, 0.0, 0.0], "moment_of_the_cell_muB": 0.0, "work_function_eV": 3.51, "binding_within_the_cluster_lifted_off_and_frozen_eV": 8.37, "binding_of_that_frozen_cluster_to_the_slab_eV": 15.57, "distance_to_its_periodic_image_ang": 9.4, "atoms_from_its_middle_ang": ["Ti -1.10 -1.10 0.05", "Ti 1.10 1.10 0.05", "Ti -1.58 1.58 -0.05", "Ti 1.58 -1.58 -0.05"], "nearest_slab_atoms_ang": ["N -1.55 1.55 -1.98", "N 1.55 -1.55 -1.98", "W 0.00 0.00 -1.95", "W -3.06 3.06 -1.93", "W 3.06 -3.06 -1.93", "W 0.12 3.05 -1.75", "W 3.05 0.12 -1.75", "W -0.12 -3.05 -1.75", "W -3.05 -0.12 -1.75", "W 3.00 3.00 -1.85", "W -3.00 -3.00 -1.85"]}, "heaped": {"shape": "three-dimensional", "raised_atoms": 1, "distances_between_neighbours_ang": [2.64, 2.7, 2.7, 2.72, 2.72, 3.08], "each_atom's_nearest_in_the_slab_ang": ["N 2.04", "W 2.75, W 2.75, W 2.81, W 2.99", "W 4.26", "N 2.04"], "heights_over_the_clean_slab's_highest_atom_but_H_ang": [1.66, 1.6, 3.78, 1.66], "largest_move_of_a_slab_atom_but_H_ang": 0.27, "bader_charge_e": 2.03, "atoms'_Hirshfeld_moments_muB": [0.5, 0.4, 2.2, 0.5], "moment_of_the_cell_muB": 3.8, "work_function_eV": 3.58, "binding_within_the_cluster_lifted_off_and_frozen_eV": 9.79, "binding_of_that_frozen_cluster_to_the_slab_eV": 10.96, "distance_to_its_periodic_image_ang": 9.5, "atoms_from_its_middle_ang": ["Ti 1.61 -0.57 -0.51", "Ti -1.05 -1.04 -0.58", "Ti 0.00 0.00 1.61", "Ti -0.57 1.61 -0.51"], "nearest_slab_atoms_ang": ["N 2.08 -1.04 -2.44", "N -1.05 2.09 -2.43", "W 0.51 0.52 -2.59", "W 0.41 -2.53 -2.38", "W -2.53 0.42 -2.38", "W -2.52 -2.51 -2.46", "W 0.61 3.60 -2.40", "W 3.60 0.62 -2.40"]}, "reacted": {"shape": "planar", "distances_between_neighbours_ang": [2.63, 2.67, 2.81, 2.92, 3.26], "each_atom's_nearest_in_the_slab_ang": ["W 2.63, W 2.63, W 2.68, W 2.91", "N 1.88", "W 2.61, W 2.68, W 2.68, W 2.81", "N 2.00"], "heights_over_the_clean_slab's_highest_atom_but_H_ang": [1.37, 1.43, 1.33, 1.63], "slab_bonds_parted": {"N–W": 3}, "largest_move_of_a_slab_atom_but_H_ang": 1.82, "bader_charge_e": 2.93, "atoms'_Hirshfeld_moments_muB": [0.0, 0.0, 0.0, 0.0], "moment_of_the_cell_muB": 0.0, "work_function_eV": 3.64, "distance_to_its_periodic_image_ang": 9.2, "atoms_from_its_middle_ang": ["Ti 1.63 1.48 -0.07", "Ti -1.17 1.26 -0.01", "Ti -1.51 -1.64 -0.11", "Ti 1.05 -1.11 0.19"], "nearest_slab_atoms_ang": ["N -3.00 1.49 -0.38", "N 1.64 -1.74 -1.62", "W 0.01 -0.09 -1.90", "W -0.05 -3.17 -1.64", "W 3.05 2.94 -1.74", "W 3.07 -0.04 -1.65", "W -3.03 -3.13 -1.72", "W -3.12 -0.11 -1.61", "W 0.12 3.03 -1.66", "W -3.08 2.86 -1.76", "N 4.62 1.43 -1.45", "W -1.60 -1.71 -3.44", "N 1.57 4.55 -1.44", "N -1.54 -4.72 -1.47", "W 1.59 1.50 -3.46"]}}, "lone_adatom": {"binding_against_the_free_atom_eV": {"PBEsol": 5.48, "r²SCAN+rVV10": 4.74, "RPBE": 4.37}, "in_PBEsol": {"each_atom's_nearest_in_the_slab_ang": ["N 1.89"], "heights_over_the_clean_slab's_highest_atom_but_H_ang": [1.51], "largest_move_of_a_slab_atom_but_H_ang": 0.38, "bader_charge_e": 0.86, "atoms'_Hirshfeld_moments_muB": [0.0], "moment_of_the_cell_muB": 0.0, "work_function_eV": 3.62}}, "free_atom's_unpaired_electrons": {"PBEsol": 4.0, "r²SCAN+rVV10": 4.0, "RPBE": 3.7}, "bulk_metal_cohesive_energy_eV": {"PBEsol": 5.82, "r²SCAN+rVV10": 4.88, "RPBE": 4.81}, "clean_slab_in_PBEsol": {"work_function_eV": 4.0}, "other_runs": "Those of the lone adatom, the clean slab and the other references are in this pair's record of two atoms, and each smaller cluster's in its own.", "notes_on_the_results": {"doubts": ["The lone adatom is only metastable. A separate search found one that stretches or opens a bond of the surface, and is more strongly bound by 1.17 eV in RPBE (21% of its binding).", "With 2, 3 and 4 Ti a reacted structure lies lower in PBEsol, so the intact ones that the energies use are only metastable.", "The program questioned the state or energy of the flat cluster of 3 in r²SCAN+rVV10 (lower_energy_magnetic_state).", "The clean slab is magnetic in r²SCAN+rVV10, which may be an artefact, and the energies there include whatever of that magnetism the metal quenches."]}, "run_times": ["relaxations with a learned potential, and not DFT, 5 runs (100 atoms): 1 to 22 s each on one shared H100.", "search for a cluster's structures on the learned potential PET-MAD-S v1.6.0 (100 atoms): 748 s on 8 vCPUs (AMD EPYC).", "search for a cluster's structures on the learned potential PET-OMat-S v1.0.0 (100 atoms): 484 s on 8 vCPUs (AMD EPYC).", "PBEsol points of a first look at a cluster, in the DFT code, 6 runs (100 atoms): 111 to 380 s each on 16 vCPUs (AMD EPYC, AMD EPYC 9755, Intel Xeon).", "PBEsol points of a first look at a cluster (first steps chosen on PET-OMat-S v1.0.0, corrected to them), in the DFT code, 5 runs (100 atoms): 171 to 331 s each on 16 vCPUs (AMD EPYC, Intel Xeon).", "PBEsol points of a first look at a cluster (first steps chosen on PET-MAD-S v1.6.0, corrected to them), in the DFT code, 7 runs (100 atoms): 131 to 390 s each on 16 vCPUs (AMD EPYC, Intel Xeon).", "PBEsol points that relax a cluster (first steps chosen on PET-OMat-S v1.0.0, corrected to them), in the DFT code, 3 runs (100 atoms): 359 to 467 s each on 8 vCPUs (AMD EPYC 9755).", "PBEsol points that relax a cluster (first steps chosen on PET-MAD-S v1.6.0, corrected to them), in the DFT code (100 atoms): 271 s on 8 vCPUs (AMD EPYC 9755).", "PBEsol points that relax a cluster, in the DFT code (100 atoms): 252 s on 8 vCPUs (AMD EPYC 9755).", "PBEsol points that relax a cluster, in the DFT code, 2 runs (100 atoms): 183 to 605 s each on 16 vCPUs (Intel Xeon, Intel Xeon Platinum 8375C).", "PBEsol points that relax a cluster (first steps chosen on PET-MAD-S v1.6.0, corrected to them), in the DFT code (100 atoms): 414 s on 16 vCPUs (Intel Xeon).", "PBEsol points that relax a cluster, with the search for lower states (first steps chosen on PET-MAD-S v1.6.0, corrected to them), in the DFT code, 2 runs (100 atoms): 767 to 1,403 s each on 32 vCPUs (AMD EPYC 9755, Intel Xeon).", "PBEsol points that relax a cluster, with the search for lower states (first steps chosen on PET-OMat-S v1.0.0, corrected to them), in the DFT code (100 atoms): 773 s on 32 vCPUs (Intel Xeon).", "r²SCAN+rVV10 points that relax a cluster, with the search for lower states (first steps chosen on PET-MAD-S v1.6.0, corrected to them), in the DFT code, 2 runs (100 atoms): 2,365 to 6,337 s each on 32 vCPUs (Intel Xeon).", "RPBE points that relax a cluster, with the search for lower states (first steps chosen on PET-MAD-S v1.6.0, corrected to them), in the DFT code, 2 runs (100 atoms): 1,180 to 2,574 s each on 32 vCPUs (AMD EPYC, Intel Xeon).", "PBEsol single points of a cluster lifted off its slab, with the search for lower states, in the DFT code, 2 runs (4 atoms): 113 to 122 s each on 8 vCPUs (Intel Xeon).", "r²SCAN+rVV10 points that relax a cluster, with the search for lower states, in the DFT code (100 atoms): 1,515 s on 32 vCPUs (AMD EPYC 9755)."]}